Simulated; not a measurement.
{"reaction": "TiBr4 + BCl3 → TiBr3Cl + BBrCl2", "what": "Exchange of ligands in the gas: Br on Ti changes places with Cl on the B of BCl3.", "about": "One reaction of two uncharged molecules in the gas. The first is a precursor for atomic layer or chemical vapour deposition, a fragment of one or the product of its earlier exchanges, and the other a co-reactant, etchant, by-product or radical that it may meet. Such reactions run where doses overlap, and are only analogues of those on a surface. The reaction was listed by rule, so the same pair may react faster in another way, and its molecules may never have been made. Each is taken as a monomer, though some, such as BH3 and many of Al's, dimerise. Formulas show which atoms are joined, and no multiple bonds.", "method": {"program": "PySCF 2.15.1, in Gaussian basis sets with density fitting. Elements beyond Kr have scalar-relativistic core potentials, and lighter ones no relativity.", "search": "The learned potential OrbMol-v2 searched each molecule's shapes, conformers and spins. It sought the path from random guesses with the bonds half made, and by drawing the free molecules together, and followed each saddle down on both sides. Isomers of one complex are taken to interconvert freely.", "structures": "The lowest few forms of each molecule and the lowest path's saddles were relaxed in ωB97X-D3(BJ), in def2-TZVP with def2-SVP on C and H. So were that path's intermediates, and the reactants' complex and the deepest one where the potential binds them by over 34 kJ/mol, in one whole spin. That functional also gave the harmonic vibrations (by finite differences), the dipoles, the Mayer bond orders and the Hirshfeld charges, whose free atoms are spherical, spin-restricted Hartree–Fock ones.", "energies": "Single points on those structures in def2-TZVPD, with no counterpoise correction. ωB97M-V is the main method, and each molecule has the spin that is lowest in it. Open shells are unrestricted, and so is a singlet saddle, pair's complex or molecule with a partly filled d shell, where ωB97X-D3(BJ) finds that lower. Those states were tested for stability only in that functional, from which the others start. The d⁰ molecules of Cr, Ru and Os were tested too, unless a doubt says otherwise, but are taken as open shells only where all four functionals prefer that by 8 kJ/mol or more, since exact exchange favours it. Other singlet molecules are restricted and untested. r²SCAN has no exact exchange, and usually puts barriers too low. Spin–orbit coupling is left out, but for the levels of free O, OH and halogen atoms, which are from separate first-order PBE0 runs in our DFT code.", "CCSD(T)": "On restricted Hartree–Fock orbitals with a frozen core, in def2-TZVPP, plus MP2's change on going to def2-QZVPP. It isn't extrapolated to a complete basis. Transition metals' outer s and p shells, and the d shells of Ga to Br and In to I, are correlated in these valence bases with no counterpoise correction, which overbinds their saddles and complexes (by up to 26 kJ/mol, or 39%, in a few tests in MP2).", "thermal_terms": "Ideal gases at 1 bar, of rigid rotors with unscaled harmonic vibrations, each in one conformer. The entropy of modes under about 100 cm⁻¹ is damped by Grimme's formula. All the methods share these terms.", "rates": "Transition-state theory from the free reactants over each saddle, with Eckart's tunnelling. That is in series with their meeting, as hard spheres 5 Å across, and with the products' parting, by detailed balance with such a meeting (or for a single product, with its falling apart at kT/h). They're forward rates, in the limit of high pressure, with any complex in a steady state. An error of 10 kJ/mol changes one eightfold at 300 °C. The shared entropies' error can be tenfold too, and isn't in the spread."}, "known_errors": ["Against measurements on small molecules, ωB97M-V missed three of our five marks. Its reaction enthalpies are off by 7 kJ/mol on average (8%) in 27 cases with no transition metal, which passed, and by 20 (24%) in 14 with one, which missed. Its 16 rates of abstraction are off threefold on average, which passed. Its 12 other rates are off twentyfold, and their changes between like cases by 106%, which missed. The worst are its only two of transition metals: Ti(NMe2)4 with NH3 is ten million times too slow, for no known reason, and Fe(CO)4 with H2, which changes spin, 20,000 times too fast. Its 20 activation energies are off by 7 kJ/mol (42%), which missed. In that order CCSD(T), which lacks that Ti case, is off by 6%, 16%, elevenfold, eightfold and 21%. Four more cases have no calculated rate. Nearly all the rates are of silanes and germanes, and none is of Mo, W, Ru, Rh or Ir, nor of an exchange between centres, a silylation, an addition to an oxo or a transfer of O.", "In 47 random cases with a rate, most of them small, a separate search from other random starts gave one over ten times higher in 1 (2%), by 300,000 times, and over ten times lower in 2.", "DFT refines only the potential's lowest saddle for a stage, unless that fails. "], "molecules": {"TiBr4": {"spin": "singlet", "reacting_bonds": ["Ti–Br 2.30 Å, order 1.24"], "dipole_D": 0.0, "symmetry_number": 12}, "BCl3": {"spin": "singlet", "reacting_bonds": ["B–Cl 1.74 Å, order 1.33"], "charges_e": ["B +0.16"], "dipole_D": 0.0, "symmetry_number": 6}, "TiBr3Cl": {"spin": "singlet", "reacting_bonds": ["Ti–Cl 2.15 Å, order 1.23"], "dipole_D": 0.17, "symmetry_number": 3}, "BBrCl2": {"spin": "singlet", "reacting_bonds": ["B–Br 1.90 Å, order 1.34"], "charges_e": ["B +0.14"], "dipole_D": 0.05, "symmetry_number": 2}}, "reaction_enthalpy_at_298_K_kJ_mol": {"ωB97M-V": 11.2, "PW6B95-D3(BJ)": 13.4, "PBE0-D3(BJ)": 12.2, "r²SCAN-D4": 11.8, "CCSD(T)": 12.8, "range": "2.2 kJ/mol, 18% of their mean size", "signs": "agree"}, "of_which_zero_point_kJ_mol": -0.3, "reaction_entropy_at_298_K_J_mol_K": 24.1, "ωB97M-V_reaction_free_energy_at_1_bar_kJ_mol": {"100 °C": 2.0, "200 °C": -0.7, "300 °C": -3.5, "400 °C": -6.4}, "paths": [{"whole_spin": "singlet", "tries": 192, "path": "The lowest found. A lower one may exist.", "stages": [{"saddle_between": "the reactants' complex and an intermediate with both the old and the new bonds, by descents in DFT", "imaginary_mode_cm-1": "114i", "enthalpy_over_the_free_reactants_at_298_K_kJ_mol": {"ωB97M-V": 37.8, "PW6B95-D3(BJ)": 33.2, "PBE0-D3(BJ)": 30.7, "r²SCAN-D4": 38.7, "range": "8.0 kJ/mol, 23% of their mean size", "signs": "agree"}, "of_which_zero_point_kJ_mol": 0.3, "entropy_at_298_K_J_mol_K": -157.7, "parting": ["Ti–Br 2.43 Å, order 0.89", "B–Cl 1.84 Å, order 1.00"], "forming": ["Ti–Cl 2.66 Å, order 0.40", "B–Br 2.42 Å, order 0.45"], "charge_on_the_first_reactants_atoms_e": 0.04, "structure_Å": "Ti 0.00 0.00 0.00; Br 0.94 0.66 2.01; Br -1.46 1.33 -1.42; Br -0.30 -2.27 -0.13; Br 1.81 0.31 -1.39; Cl -3.95 -0.79 -0.99; B -3.33 0.57 -0.07; Cl -2.28 0.14 1.37; Cl -4.31 2.01 0.12"}, {"saddle_between": "an intermediate with both the old and the new bonds and the products' complex, by descents in DFT", "imaginary_mode_cm-1": "158i", "enthalpy_over_the_free_reactants_at_298_K_kJ_mol": {"ωB97M-V": 46.2, "PW6B95-D3(BJ)": 42.6, "PBE0-D3(BJ)": 40.7, "r²SCAN-D4": 48.5, "range": "7.8 kJ/mol, 18% of their mean size", "signs": "agree"}, "of_which_zero_point_kJ_mol": -0.1, "entropy_at_298_K_J_mol_K": -156.3, "parting": ["Ti–Br 2.81 Å, order 0.40", "B–Cl 2.36 Å, order 0.38"], "forming": ["Ti–Cl 2.28 Å, order 0.90", "B–Br 1.99 Å, order 1.03"], "charge_on_the_first_reactants_atoms_e": 0.09, "structure_Å": "Ti 0.00 0.00 0.00; Br -1.01 1.33 1.57; Br -1.05 0.10 -2.07; Br -1.96 -1.94 0.53; Br 1.89 1.24 -0.48; Cl -0.66 -2.18 3.42; B -0.69 -2.81 1.79; Cl -0.36 -4.50 1.49; Cl 1.19 -1.76 0.83"}], "lowest_complexes_found": [{"what": "an intermediate with both the old and the new bonds", "enthalpy_over_the_free_reactants_at_298_K_kJ_mol": {"ωB97M-V": 39.0, "PW6B95-D3(BJ)": 34.3, "PBE0-D3(BJ)": 29.6, "r²SCAN-D4": 40.7, "range": "11.1 kJ/mol, 31% of their mean size", "signs": "agree"}, "entropy_at_298_K_J_mol_K": -152.3, "parting": ["Ti–Br 2.54 Å, order 0.71", "B–Cl 1.92 Å, order 0.84"], "forming": ["Ti–Cl 2.47 Å, order 0.61", "B–Br 2.12 Å, order 0.79"], "charge_on_the_first_reactants_atoms_e": 0.13}]}], "rates": {"°C": [100, 200, 300, 400], "log10_rate_constant_cm3_per_molecule_and_s": {"ωB97M-V": [-21.1, -19.7, -18.7, -18.0], "PW6B95-D3(BJ)": [-20.6, -19.3, -18.3, -17.7], "PBE0-D3(BJ)": [-20.4, -19.0, -18.2, -17.5], "r²SCAN-D4": [-21.5, -19.9, -18.9, -18.1], "range": [1.1, 0.9, 0.7, 0.6]}, "ωB97M-V_log10_chance_per_collision": [-11.5, -10.1, -9.2, -8.5], "ωB97M-V_limited_at_300_°C_by": "a saddle", "ωB97M-V_tunnelling_factor_at_the_highest_saddle": [1.0, 1.0, 1.0, 1.0]}, "run_times": ["search over shapes, conformers and spins, with the learned potential OrbMol-v2, 4 runs (4 to 5 atoms): 11 to 21 s each on 4 vCPUs (AMD EPYC, Intel Xeon).", "ωB97X-D3(BJ) relaxations and vibrations, and single points in four functionals, in PySCF, 3 runs (4 to 5 atoms): 57 to 581 s each on 8 vCPUs (AMD EPYC).", "ωB97X-D3(BJ) relaxations and vibrations, and single points in four functionals, in PySCF (4 atoms): 66 s on 4 vCPUs (AMD EPYC).", "search for a reaction's path, with the learned potential OrbMol-v2, 2 runs (9 atoms): 139 to 225 s each on 16 vCPUs (AMD EPYC).", "ωB97X-D3(BJ) saddle search and vibrations, and single points in four functionals, in PySCF, 2 runs (9 atoms): 5,310 to 5,655 s each on 16 vCPUs (AMD EPYC).", "ωB97X-D3(BJ) relaxation of a complex, its vibrations, and single points in four functionals, in PySCF (9 atoms): 1,953 s on 16 vCPUs (Intel Xeon).", "CCSD(T) in a triple-zeta basis, and MP2 in that and a quadruple-zeta one, in PySCF, 2 runs (5 atoms): 843 to 996 s each on 16 vCPUs (AMD EPYC, Intel Xeon).", "CCSD(T) in a triple-zeta basis, and MP2 in that and a quadruple-zeta one, in PySCF (4 atoms): 63 s on 4 vCPUs (AMD EPYC).", "CCSD(T) in a triple-zeta basis, and MP2 in that and a quadruple-zeta one, in PySCF (4 atoms): 47 s on 8 vCPUs (AMD EPYC)."]}